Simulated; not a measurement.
{"material": "F-43m InP(110) on Pnma NdScO₃(001)", "family": "junctions of semiconductors and insulators", "design": {"substrate": "NdScO3", "film": "InP", "fit": 1}, "method": "One abrupt interface between two stoichiometric slabs in vacuum, at 0 K, with the film strained to the substrate. Indices are on the axes of each space group's standard setting. Each crystal was relaxed beforehand in r²SCAN+rVV10 in VASP. The learned potential PET-MAD ranked its faces and endings, and with D3 chose the arrangement, and but for magnetic metals and some other magnets set the film's thinning and inner displacements and each slab's far face, which DFT holds as they are. r²SCAN+rVV10 in our DFT code (PAW, 480 eV, dipole correction) relaxed up to 6 Å on each side of the interface, and the same atoms of each slab alone, for up to three pairs of endings. The values are those of the pair with the highest work of separation less the cost of its two cuts, which is the potential's less what the bare slabs gain in DFT. Band edges are those of the unstrained bulk crystals in HSE06, plus any spin–orbit shift from r²SCAN in VASP, lined up by the atoms' potentials in each slab's middle, and followed to the interface along any field there.", "check_against_measurements": {"summary": "The valence offsets were compared with published measurements on 103 pairs, whatever face was measured, and the conduction offsets on 40, many of them derived from measured gaps. They were 0.91 and 0.93 eV off (root mean square). Half of the valence offsets were within 0.38 eV, but 19 missed by over 1 eV, and the worst by 3.9 eV. Sorted afterwards, those with a face that is said to be made neutral by a partly filled plane, or with a warning of a field, did no better than predicting no change, and those with a gap of over 6 eV were about 1.2 eV off. The work and the dipole are unchecked. About a fifth of the library was added after this comparison: most of its magnets, ordered alloys and semimetals, every crystal of over 24 atoms, and those with Pr, Nd or a noble gas.", "properties": {"valence offset": {"bar": "missed, with a mean error in a change of 0.92 eV, against a bar of 0.35 and 1.76 for predicting no change", "least_change_taken_as_resolved": "0.95 eV"}, "conduction offset": {"bar": "missed, with a mean error in a change of 0.70 eV, against a bar of 0.35 and 1.42 for predicting no change", "least_change_taken_as_resolved": "0.95 eV"}}}, "known_limit": "Our DFT code often warns that a k-mesh, which is shifted off Γ, lacks the crystal's symmetry. For 107 bulk crystals with that warning, the HSE06 gaps were within 0.1 eV of VASP's. Its effect on the slabs is untested.", "warnings": ["The 4f electrons of Nd are held in the core, as for a trivalent atom, by pslibrary's PAW files with an added f projector that was set by agreement with VASP.", "In real NdScO₃, 4f levels can lie inside this gap, which may then be narrower by half an eV or more, and neither code has them.", "Nothing tests how far the two crystals would react in time, or whether this interface could be grown. Other faces, endings or oxygen contents can give very different values."], "substrate": {"formula": "NdScO3", "space_group": "Pnma", "lattice_lengths_A": [5.796, 8.004, 5.571], "face": "(001)", "cells_in_the_ending": 1, "outer_planes_before_relaxing": "O₂, O at 0.5 Å, Nd₂Sc₂ at 1.1 Å, O at 1.7 Å", "on_the_relaxed_bare_face": "each element's outermost atom lies at a depth of 0.0 Å for O, 0.5 Å for Nd and 0.8 Å for Sc", "hse06_gap_eV": 6.12, "r2scan_rvv10_gap_without_spin_orbit_coupling_eV": 4.91, "spin_orbit_coupling_included": true, "bare_ionisation_energy_eV": 6.48, "bare_electron_affinity_eV": 0.36}, "film": {"formula": "InP", "space_group": "F-43m", "lattice_lengths_A": [5.886, 5.886, 5.886], "face": "(110)", "cells_in_the_ending": 1, "outer_planes_before_relaxing": "InP, InP at 2.1 Å", "on_the_relaxed_bare_face": "each element's outermost atom lies at a depth of 0.0 Å for P and 0.7 Å for In", "note": "The lattice lengths are the unstrained crystal's, and the bare levels the strained film's.", "hse06_gap_eV": 1.38, "r2scan_rvv10_gap_without_spin_orbit_coupling_eV": 1.06, "spin_orbit_coupling_included": true, "bare_ionisation_energy_eV": 5.54, "bare_electron_affinity_eV": 4.15}, "fit": "2 cells of InP(110) on 1 of NdScO₃(001), with [001] along [100], in 46.4 Å² and 114 atoms; the film is strained by −1.5% and −3.9% in the plane and +2.0% along its normal", "values": {"valence_offset_eV": 2.3, "conduction_offset_eV": -2.43, "work_of_separation_J_per_m2": 1.33, "shortest_distance_across_A": 2.15, "interface_dipole_eV": 1.36, "alignment": "straddling (type I), with the lower conduction edge in InP and the higher valence edge in InP"}, "standard_errors": {}, "definitions": {"valence_offset_eV": "The film's valence edge less the substrate's.", "conduction_offset_eV": "The film's conduction edge less the substrate's.", "work_of_separation_J_per_m2": "The energy to part the interface into two relaxed slabs, with the film still strained.", "shortest_distance_across_A": "The shortest distance between an atom of the substrate and one of the film.", "interface_dipole_eV": "How far joining raises the film's levels against the substrate's, from where a common vacuum level puts them."}, "search": ["the learned potential PET-MAD, with D3's dispersion, relaxed 32 placings, and has a work of separation of 1.31 J/m² for this one", "NdScO₃ ends, before relaxing and in one cell of its face, in O₂, O at 0.5 Å, Nd₂Sc₂ at 1.1 Å, O at 1.7 Å", "InP ends, before relaxing and in one cell of its face, in InP, InP at 2.1 Å", "the potential has no spin, and was given La in place of Nd"], "other_endings": [], "bonding": "shortest distance across 2.15 Å (In–O, the film's atom first); contacts within 1.17 times their covalent radii and 0.7 Å of both atoms' shortest: In–O 4.3 per nm² at 2.15 Å, P–Nd 4.3 per nm² at 3.00 Å", "structure": {"cell_A": [[5.796, 0.0, 0.0], [0.0, 8.004, 0.0], [0.0, 0.0, 56.0]], "symbols": "O O O Nd Sc Sc Nd O O O O O O Nd Sc Sc Nd O O O O O O Nd Sc Sc Nd O O O O O O Nd Sc Sc Nd O O O O O O Nd Sc Sc Nd O O O O O O Nd Sc Sc Nd O O O O O O Nd Sc Sc Nd O O O In P In P In P In P In P In P In P In P In P In P In P In P In P In P In P In P In P In P In P In P In P In P", "substrate_atoms": 70, "positions_from_the_learned_potential_A": [[2.08, 3.92, 7.03], [2.08, 0.08, 7.03], [5.54, 6.01, 7.29], [3.11, 2.01, 7.86], [0.27, 7.93, 7.9], [0.27, 4.08, 7.9], [3.14, 6.01, 7.63], [5.61, 2.0, 8.01], [4.16, 4.34, 9.06], [4.16, 7.66, 9.06], [1.11, 4.31, 9.68], [1.11, 7.69, 9.67], [2.68, 2.0, 10.14], [5.52, 6.0, 10.65], [2.92, 7.99, 10.71], [2.92, 4.02, 10.71], [0.26, 2.0, 10.73], [3.1, 6.0, 11.27], [4.63, 3.56, 11.86], [4.63, 0.44, 11.86], [1.74, 3.54, 12.43], [1.74, 0.46, 12.43], [0.23, 6.0, 12.93], [3.23, 2.0, 13.45], [0.0, 0.0, 13.54], [0.0, 4.0, 13.54], [2.57, 6.0, 13.62], [5.56, 2.0, 14.14], [4.05, 4.46, 14.64], [4.05, 7.55, 14.64], [1.15, 4.46, 15.22], [1.15, 7.55, 15.22], [2.67, 2.0, 15.71], [5.47, 6.0, 16.24], [2.9, 0.0, 16.32], [2.9, 4.0, 16.32], [0.33, 2.0, 16.41], [3.13, 6.0, 16.93], [4.64, 3.54, 17.42], [4.64, 0.46, 17.42], [1.74, 3.54, 18.01], [1.74, 0.46, 18.01], [0.23, 6.0, 18.5], [3.23, 2.0, 19.02], [0.0, 0.0, 19.11], [0.0, 4.0, 19.11], [2.57, 6.0, 19.19], [5.56, 2.0, 19.71], [4.05, 4.46, 20.21], [4.05, 7.55, 20.21], [1.17, 4.38, 20.79], [1.17, 7.62, 20.79], [2.73, 2.0, 21.47], [5.53, 6.0, 21.88], [2.9, 7.99, 21.89], [2.9, 4.01, 21.89], [0.26, 2.0, 22.07], [3.04, 6.0, 22.38], [4.7, 3.82, 22.98], [4.7, 0.18, 22.98], [1.79, 3.69, 23.7], [1.8, 0.3, 23.7], [0.25, 6.0, 24.27], [3.16, 2.0, 24.72], [5.75, 8.0, 24.73], [5.75, 4.0, 24.73], [2.79, 6.0, 24.66], [5.53, 2.0, 24.71], [3.98, 4.18, 25.76], [3.99, 7.81, 25.76], [2.83, 7.99, 48.29], [1.54, 1.99, 48.97], [0.35, 1.99, 46.69], [4.63, 7.99, 46.57], [3.23, 7.99, 44.45], [1.71, 1.99, 44.51], [0.36, 1.99, 42.36], [4.64, 7.99, 42.36], [3.25, 7.99, 40.24], [1.74, 1.99, 40.24], [0.36, 1.99, 38.12], [4.64, 7.99, 38.12], [3.25, 7.99, 36.0], [1.74, 1.99, 36.0], [0.36, 1.99, 33.88], [4.64, 7.99, 33.88], [3.24, 0.0, 31.77], [1.72, 1.99, 31.74], [0.38, 1.99, 29.56], [4.65, 8.0, 29.67], [3.1, 7.94, 27.72], [1.65, 1.99, 27.37], [2.83, 3.99, 48.29], [1.54, 5.99, 48.97], [0.35, 5.99, 46.69], [4.63, 3.99, 46.57], [3.23, 3.99, 44.45], [1.71, 5.99, 44.51], [0.36, 5.99, 42.36], [4.64, 3.99, 42.36], [3.25, 3.99, 40.24], [1.74, 5.99, 40.24], [0.36, 5.99, 38.12], [4.64, 3.99, 38.12], [3.25, 3.99, 36.0], [1.74, 5.99, 36.0], [0.36, 5.99, 33.88], [4.64, 3.99, 33.88], [3.24, 3.97, 31.77], [1.75, 5.99, 31.76], [0.35, 5.99, 29.66], [4.65, 3.99, 29.67], [3.1, 4.05, 27.72], [1.49, 5.99, 27.42]], "relaxed_positions_A": [[2.08, 3.92, 7.03], [2.08, 0.08, 7.03], [5.54, 6.01, 7.29], [3.11, 2.01, 7.86], [0.27, 7.93, 7.9], [0.27, 4.08, 7.9], [3.14, 6.01, 7.63], [5.61, 2.0, 8.01], [4.16, 4.34, 9.06], [4.16, 7.66, 9.06], [1.11, 4.31, 9.68], [1.11, 7.69, 9.67], [2.68, 2.0, 10.14], [5.52, 6.0, 10.65], [2.92, 7.99, 10.71], [2.92, 4.02, 10.71], [0.26, 2.0, 10.73], [3.1, 6.0, 11.27], [4.63, 3.56, 11.86], [4.63, 0.44, 11.86], [1.74, 3.54, 12.43], [1.74, 0.46, 12.43], [0.23, 6.0, 12.93], [3.23, 2.0, 13.45], [0.0, 0.0, 13.54], [0.0, 4.0, 13.54], [2.57, 6.0, 13.62], [5.56, 2.0, 14.14], [4.05, 4.46, 14.64], [4.05, 7.55, 14.64], [1.15, 4.46, 15.22], [1.15, 7.55, 15.22], [2.67, 2.0, 15.71], [5.47, 6.0, 16.24], [2.9, 0.0, 16.32], [2.9, 4.0, 16.32], [0.33, 2.0, 16.41], [3.13, 6.0, 16.93], [4.64, 3.54, 17.42], [4.64, 0.46, 17.42], [1.74, 3.54, 18.01], [1.74, 0.46, 18.01], [0.23, 6.0, 18.5], [3.23, 2.0, 19.02], [0.0, 0.0, 19.11], [0.0, 4.0, 19.11], [2.57, 6.0, 19.19], [5.56, 2.0, 19.71], [4.05, 4.46, 20.21], [4.05, 7.55, 20.21], [1.18, 4.45, 20.77], [1.18, 7.56, 20.77], [2.68, 2.0, 21.37], [5.47, 6.0, 21.81], [2.89, 8.0, 21.86], [2.89, 4.01, 21.86], [0.31, 2.0, 22.06], [3.09, 6.0, 22.39], [4.73, 3.77, 22.89], [4.73, 0.23, 22.89], [1.8, 3.64, 23.66], [1.8, 0.36, 23.66], [0.29, 6.0, 24.15], [3.19, 2.0, 24.69], [5.73, 8.0, 24.64], [5.73, 4.0, 24.64], [2.73, 6.0, 24.61], [5.51, 2.0, 24.69], [3.96, 4.22, 25.66], [3.96, 7.78, 25.66], [2.85, 8.0, 48.22], [1.56, 2.0, 48.91], [0.37, 1.99, 46.63], [4.65, 8.0, 46.5], [3.25, 8.0, 44.38], [1.73, 1.99, 44.45], [0.38, 1.99, 42.3], [4.66, 8.0, 42.3], [3.27, 7.99, 40.18], [1.76, 1.99, 40.18], [0.38, 1.99, 38.06], [4.66, 8.0, 38.06], [3.27, 7.99, 35.93], [1.76, 1.99, 35.93], [0.38, 1.99, 33.81], [4.66, 8.0, 33.81], [3.27, 0.01, 31.7], [1.73, 1.99, 31.66], [0.4, 1.99, 29.47], [4.67, 8.0, 29.6], [3.11, 7.92, 27.63], [1.68, 1.99, 27.28], [2.85, 4.0, 48.22], [1.56, 6.0, 48.91], [0.37, 5.99, 46.63], [4.65, 3.99, 46.5], [3.25, 4.0, 44.38], [1.73, 6.0, 44.45], [0.38, 5.99, 42.3], [4.66, 3.99, 42.3], [3.27, 3.99, 40.18], [1.76, 5.99, 40.18], [0.38, 5.99, 38.06], [4.66, 3.99, 38.06], [3.27, 3.99, 35.93], [1.76, 5.99, 35.93], [0.38, 5.99, 33.81], [4.66, 3.99, 33.81], [3.27, 3.97, 31.7], [1.78, 5.99, 31.7], [0.36, 5.99, 29.6], [4.67, 3.99, 29.6], [3.11, 4.07, 27.63], [1.47, 6.0, 27.34]], "largest_force_eV_per_A": 0.044}, "run_times": ["structure search with the learned potential PET-MAD and D3 (114 atoms): 267 s on 16 vCPUs (Intel Xeon).", "r²SCAN+rVV10 potentials and edges of a bulk crystal in our DFT code, 2 runs (2 to 20 atoms): 8 to 13 s each on 16 vCPUs (AMD EPYC, Intel Xeon).", "HSE06 band edges of a bulk crystal in our DFT code (20 atoms): 75 s on 60 vCPUs (AMD EPYC).", "HSE06 band edges of a bulk crystal in our DFT code (2 atoms): 19 s on 16 vCPUs (Intel Xeon).", "r²SCAN+rVV10 relaxation of a slab in our DFT code, 3 runs (44 to 114 atoms): 47 to 415 s each on 16 vCPUs (Intel Xeon).", "r²SCAN+rVV10 single point of a slab in our DFT code, 3 runs (44 to 114 atoms): 38 to 176 s each on 16 vCPUs (AMD EPYC)."]}